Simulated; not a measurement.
{"property": "wetting of a surface by a metal: the energies of its first pseudomorphic layers", "metal": "Zn", "substrate": "Rh(110)", "series": ["Whole layers on Rh(110), by the metal", "Whole layers of Zn, by the substrate"], "slab": "The slab was cut from the bulk crystal, and its lowest 3 atoms are held. Its cell has 11 atoms.", "method": "Plane-wave PAW DFT, with a dipole correction, a 18×13 k-mesh shifted off Γ and 0.15 eV of Gaussian smearing, from which the energies are extrapolated to none. r²SCAN+rVV10 (cutoff 450 eV) chose the structures. PBEsol (420 eV), rev-vdW-DF2 (420 eV) and RPBE (420 eV) relaxed those again wherever they give a value, with no wider search. Each of these has its own lattice constant. In the DFT code each final energy had a search for lower electronic states with collinear spins, which doesn't try every magnetic order. There is no spin–orbit, zero-point or thermal term, and no vibrations were calculated. The free atom is in each method's lowest state, which needn't be the real atom's.", "search": "Each layer has one atom in the face's smallest cell. It was relaxed from each deep hollow of the best stack so far. The stacks of two and three were also built whole on the clean slab, with each layer in either of its two deepest places, and relaxed. Each method then relaxed the best again from a shifted start with no symmetry, while the other places may be saddles. The buried layer began as the first, with its atom and the substrate's top one swapped. The face's smallest cell allows nothing with a longer period, such as a slightly denser or looser layer, a dislocation, a ripple, or an alloy or antiferromagnetic order within a layer, any of which could lie lower. The clean face is unreconstructed too, which favours wetting where the real one reconstructs.", "definitions": "A layer's energy is the best stack's with it less the best without it, for each atom, over the unstrained bulk metal. If the first is negative, a whole layer is lower than large islands on this bare surface, so the metal wets it in equilibrium. If it's positive, this pseudomorphic layer alone doesn't wet.", "known_errors": "This method missed our own mark against measurements. In r²SCAN+rVV10 the first layer's sign gave the observed growth in 29 of 35 pairs, and wrongly said 'wets' in 1 and 'does not wet' in 5, while guessing that metals alone are wetted gets 29. Most of the latter misses are cobalt's. Real growth needn't be in equilibrium, and no nitride or carbide was among those pairs. On twelve of their own faces, metals' layers, which should be zero, were within 0.04 eV of it (about 1% of their cohesive energies). The smallest cell can hold a layer that isn't stable. ", "doubts": ["Some of these results are doubtful; see the notes after them."], "layers'_energies_over_the_bulk_metal_eV": {"layer 1": {"r²SCAN+rVV10": -1.4, "PBEsol": -1.39, "rev-vdW-DF2": -1.37, "RPBE": -1.24}, "layer 2": {"r²SCAN+rVV10": -0.02, "PBEsol": -0.01, "rev-vdW-DF2": -0.04, "RPBE": 0.0}, "layer 3": {"r²SCAN+rVV10": -0.13, "PBEsol": -0.11, "rev-vdW-DF2": -0.1, "RPBE": -0.1}}, "agreement_on_the_sign": {"layer 1": "all 4 methods agree", "layer 2": "too close to tell, as a value is within 0.04 eV of zero", "layer 3": "all 4 methods agree"}, "first_layer's_change_of_the_surface_energy_J_per_m2": {"r²SCAN+rVV10": -2.21, "PBEsol": -2.2, "rev-vdW-DF2": -2.14, "RPBE": -1.88}, "first_layer's_binding_against_free_atoms_eV": {"r²SCAN+rVV10": 3.09, "PBEsol": 2.97, "rev-vdW-DF2": 2.48, "RPBE": 1.98}, "first_layer_buried_under_the_substrate's_top_layer_over_lying_on_it_eV": {"r²SCAN+rVV10": 0.67, "PBEsol": 0.74, "rev-vdW-DF2": 0.71, "RPBE": 0.58}, "free_atom's_unpaired_electrons": {"r²SCAN+rVV10": 0.0, "PBEsol": 0.0, "rev-vdW-DF2": 0.0, "RPBE": 0.0}, "bulk_metal_cohesive_energy_eV": {"r²SCAN+rVV10": 1.69, "PBEsol": 1.58, "rev-vdW-DF2": 1.1, "RPBE": 0.74}, "in_r²SCAN+rVV10": {"surface_cell_ang": [[2.679, 0.0], [0.0, 3.788]], "bulk_metal": "hcp, with a = 2.594 Å and c = 4.880 Å", "principal_strains_of_the_layers_percent": {"against fcc (110) at the same volume per atom": [-1.5, -1.5]}, "clean_slab": {"work_function_eV": 4.58}, "with 1 layer": {"neighbours_beneath_from_the_first_layer_up": ["1 Rh at 2.57 Å and 4 Rh at 2.60 Å, and straight above Rh at a depth of 2.57 Å"], "bader_charges_from_the_first_layer_up_e": [0.3], "Hirshfeld_moments_from_the_first_layer_up_muB": [0.0], "work_function_eV": 4.31, "atoms_ang": ["Rh 0.000 0.000 2.000", "Rh 1.339 1.894 3.339", "Rh 0.000 0.000 4.679", "Rh 1.339 1.894 6.032", "Rh 0.000 0.000 7.342", "Rh 1.339 1.894 8.694", "Rh 0.000 0.000 10.027", "Rh 1.339 1.894 11.346", "Rh 0.000 0.000 12.706", "Rh 1.339 1.894 14.025", "Rh 0.000 0.000 15.421", "Zn 1.339 1.894 16.596"]}, "with 2 layers": {"neighbours_beneath_from_the_first_layer_up": ["5 Rh at 2.64 Å, and straight above Rh at a depth of 2.64 Å", "1 Rh at 2.59 Å and 4 Zn at 2.67 Å, and straight above Rh at a depth of 2.59 Å"], "bader_charges_from_the_first_layer_up_e": [0.25, 0.07], "Hirshfeld_moments_from_the_first_layer_up_muB": [0.0, 0.01], "work_function_eV": 4.63, "atoms_ang": ["Rh 0.000 0.000 2.000", "Rh 1.339 1.894 3.339", "Rh 0.000 0.000 4.679", "Rh 1.339 1.894 6.032", "Rh 0.000 0.000 7.348", "Rh 1.339 1.894 8.689", "Rh 0.000 0.000 10.030", "Rh 1.339 1.894 11.355", "Rh 0.000 0.000 12.703", "Rh 1.339 1.894 14.037", "Rh -0.001 0.000 15.411", "Zn 1.338 1.894 16.679", "Zn 2.676 3.788 18.002"]}, "with 3 layers": {"neighbours_beneath_from_the_first_layer_up": ["1 Rh at 2.57 Å and 4 Rh at 2.60 Å, and straight above Rh at a depth of 2.57 Å", "1 Rh at 2.68 Å and 4 Zn at 2.77 Å, and straight above Rh at a depth of 2.68 Å", "4 Zn at 2.62 Å and 1 Zn at 2.73 Å, and straight above Zn at a depth of 2.73 Å"], "bader_charges_from_the_first_layer_up_e": [0.3, 0.06, 0.0], "Hirshfeld_moments_from_the_first_layer_up_muB": [0.0, 0.0, 0.0], "work_function_eV": 4.08, "atoms_ang": ["Rh 0.000 0.000 2.000", "Rh 1.339 1.894 3.339", "Rh 0.000 0.000 4.679", "Rh 1.339 1.894 6.032", "Rh -0.002 0.000 7.336", "Rh 1.337 1.894 8.691", "Rh -0.003 0.000 10.025", "Rh 1.336 1.894 11.341", "Rh -0.004 0.000 12.716", "Rh 1.335 1.894 14.028", "Rh -0.005 0.000 15.428", "Zn 1.335 1.894 16.595", "Zn 2.674 3.788 18.107", "Zn 4.013 5.682 19.320"]}, "with the buried layer": {"top_atoms_ang": ["Rh 0.000 0.000 12.714", "Rh 1.339 1.894 14.042", "Zn 0.000 0.000 15.443", "Rh 1.339 1.894 16.570"]}}, "notes_on_the_results": {"doubts": ["The clean slab is magnetic in r²SCAN+rVV10, which may be an artefact, and the energies there include whatever of that magnetism the metal quenches."]}, "run_times": ["r²SCAN+rVV10 relaxation of a bulk metal in the DFT code, 2 runs (1 to 2 atoms): 9 to 10 s each on 8 vCPUs (AMD EPYC).", "r²SCAN+rVV10 relaxation of a clean slab (11 atoms): 296 s on 16 vCPUs (AMD EPYC).", "r²SCAN+rVV10 relaxation of whole layers, with the search for lower states, in the DFT code, 16 runs (12 to 14 atoms): 275 to 1,635 s each on 8 vCPUs (AMD EPYC, Intel Xeon).", "r²SCAN+rVV10 relaxation of whole layers from a shifted start, with no symmetry, in the DFT code, 5 runs (12 to 14 atoms): 147 to 330 s each on 8 vCPUs (AMD EPYC).", "PBEsol relaxation of a bulk metal in the DFT code, 2 runs (1 to 2 atoms): 8 s each on 8 vCPUs (AMD EPYC).", "PBEsol relaxation of a clean slab (11 atoms): 32 s on 16 vCPUs (AMD EPYC).", "PBEsol relaxation of whole layers, with the search for lower states, in the DFT code, 4 runs (12 to 14 atoms): 99 to 214 s each on 8 vCPUs (AMD EPYC).", "PBEsol relaxation of whole layers from a shifted start, with no symmetry, in the DFT code, 4 runs (12 to 14 atoms): 56 to 84 s each on 8 vCPUs (AMD EPYC).", "rev-vdW-DF2 relaxation of a bulk metal in the DFT code, 2 runs (1 to 2 atoms): 8 to 12 s each on 8 vCPUs (AMD EPYC).", "rev-vdW-DF2 relaxation of a clean slab (11 atoms): 38 s on 16 vCPUs (AMD EPYC).", "rev-vdW-DF2 relaxation of whole layers, with the search for lower states, in the DFT code, 4 runs (12 to 14 atoms): 124 to 190 s each on 8 vCPUs (AMD EPYC).", "rev-vdW-DF2 relaxation of whole layers from a shifted start, with no symmetry, in the DFT code, 4 runs (12 to 14 atoms): 58 to 112 s each on 8 vCPUs (AMD EPYC).", "RPBE relaxation of a bulk metal in the DFT code, 2 runs (1 to 2 atoms): 8 s each on 8 vCPUs (AMD EPYC).", "RPBE relaxation of a clean slab (11 atoms): 40 s on 16 vCPUs (AMD EPYC).", "RPBE relaxation of whole layers, with the search for lower states, in the DFT code, 4 runs (12 to 14 atoms): 117 to 277 s each on 8 vCPUs (AMD EPYC).", "RPBE relaxation of whole layers from a shifted start, with no symmetry, in the DFT code, 4 runs (12 to 14 atoms): 58 to 96 s each on 8 vCPUs (AMD EPYC).", "r²SCAN+rVV10 single point of a clean slab, with the search for lower states, in the DFT code (11 atoms): 188 s on 16 vCPUs (AMD EPYC).", "r²SCAN+rVV10 states of a free atom in the DFT code (1 atoms): 23 s on 8 vCPUs (AMD EPYC).", "PBEsol single point of a clean slab, with the search for lower states, in the DFT code (11 atoms): 56 s on 16 vCPUs (AMD EPYC).", "PBEsol states of a free atom in the DFT code (1 atoms): 11 s on 8 vCPUs (AMD EPYC).", "rev-vdW-DF2 single point of a clean slab, with the search for lower states, in the DFT code (11 atoms): 64 s on 16 vCPUs (AMD EPYC).", "rev-vdW-DF2 states of a free atom in the DFT code (1 atoms): 14 s on 8 vCPUs (AMD EPYC).", "RPBE single point of a clean slab, with the search for lower states, in the DFT code (11 atoms): 69 s on 16 vCPUs (AMD EPYC).", "RPBE states of a free atom in the DFT code (1 atoms): 7 s on 8 vCPUs (AMD EPYC)."]}